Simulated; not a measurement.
{"what": "One Kr atom of 25 eV hits a monolayer of MoS₂, along the normal, as an ion from a plasma would", "aimed_at": "point 1 of an evenly scattered sequence", "series": "Other records change one of the energy, the projectile, the angle, the aim and the surface.", "method": "Born–Oppenheimer dynamics on r²SCAN forces from plane-wave PAW DFT in VASP, at a cutoff of 400 eV, with the PAW files S_GW, Mo_sv_GW and Kr_GW, the Γ point, Gaussian smearing of 0.08 eV and no dipole correction. Our script moved the atoms by velocity Verlet, with a varying time step. The slab was relaxed in r²SCAN, to forces of 0.01 eV/Å, and starts at rest, with no thermal or zero-point motion. The Kr arrives as a neutral atom with 25 eV far from the surface, and stands for an ion that has been neutralised on its way in. Atoms over 7.1 Å to the side of the first contact have a weak friction, which takes up what would have spread sideways, unless the projectile has touched them or they're off their sites. Spin-polarised states are tried as atoms come loose. They're also tried every 70 steps while a bond is broken. If a trial's state is lower, and the atom or group that gains the moment is loose, that gets the difference back as motion, having been pulled back by too high a state. Otherwise the difference is lost. Whatever comes clear of the slab is taken out of the cell, and its energy is corrected for the rest of its way by calculating it and the slab apart. The run ends 60 fs after the last atom had 1 eV or was on its way out, or at a limit of time or steps. It goes on for up to 510 fs after the hardest collision while a halogen, or a projectile heavier than He, is driven in and most of the energy is potential, since it may then rebound. If a bond has changed, or the slab has gained or lost an atom, it's then relaxed with its back held, which is a sudden quench.", "surface": "The sheet has the bulk crystal's lattice, and hangs free. For this impact it was repeated sideways, to 2.25 times the area. The cell is Mo₃₆S₇₂, over 314 Å², and 3.1 Å thick.", "known_errors": "This is one trajectory, and no yield or mean. The first collision changes smoothly with the aim and the energy, but what leaves and what damage stays can change wholly with a shift of a few tenths of an Å, as a real surface's vibrations would bring. The surface is undamaged, where one under a plasma is soon disordered. The electrons stay in their ground state, so an ion's neutralisation energy and any heating of the electrons are left out. Along the part of its path that lies no more than 1 Å outside the slab, Lindhard and Scharff's formula puts the projectile's loss to them at 0.8 eV (3% of its energy), which is only a rough guide for so slow an atom. The usual cells' sizes and frictions were tested with the learned potential NEP89 and a ZBL repulsion, on 780 impacts of Ar at 25 to 75 eV on 13 surfaces, against cells of about 800 to 1,500 atoms, which for the amorphous ones were wider but no deeper. The projectile's fate was the same in 97%, and the energy that it kept differed by a mean 0.4% of the impact's. Where either cell lost an atom off its top, both lost as many in about 70%. The counts of broken bonds differed by 28% of their mean. The sheet has no substrate, which would stiffen it, and could catch or send back what passes through. This sort of impact hasn't been checked against measurements.", "depths": "Depths count down from the host's top, which is the highest atom of its own elements in the slab at rest, outside any loose molecule, and are negative above that. Bonds are judged by distance.", "first_atoms_near_the_line_of_flight_in_r²SCAN": [{"atom": "S", "depth_Å": 0.0, "off_the_line_by_Å": 1.44, "bonded_to": "3 Mo", "its_shortest_bond_Å": 2.4, "Bader_charge_e": -0.65}, {"atom": "S", "depth_Å": 0.0, "off_the_line_by_Å": 1.89, "bonded_to": "3 Mo", "its_shortest_bond_Å": 2.4, "Bader_charge_e": -0.65}, {"atom": "Mo", "depth_Å": 1.56, "off_the_line_by_Å": 1.42, "bonded_to": "6 S", "its_shortest_bond_Å": 2.4, "Bader_charge_e": 1.29}, {"atom": "Mo", "depth_Å": 1.56, "off_the_line_by_Å": 1.91, "bonded_to": "6 S", "its_shortest_bond_Å": 2.4, "Bader_charge_e": 1.29}], "outcome_in_r²SCAN": "The Kr is reflected, and keeps 8.39 eV (33.5% of its energy). Nothing else leaves within 404 fs. No bond is left broken or new.", "the_trajectory_in_r²SCAN": {"fs": 404, "steps": 118, "the_projectile's_greatest_depth_Å": 0.19, "its_closest_approaches_Å": {"Mo": 2.38, "S": 2.07}, "what_came_clear": [{"what": "Kr", "through": "the top", "clear_after_fs": 244, "kinetic_energy_far_away_eV": 8.39, "degrees_from_the_normal": 13, "turned_by_degrees": 167, "cost_of_the_rest_of_its_way_when_taken_out_eV": 0.02}], "greatest_kinetic_energy_of_one_of_the_slab's_atoms_eV": {"S": {"in_the_trajectory": 1.89, "from_a_head-on_collision_of_two_free_atoms": 20.01}, "Mo": {"in_the_trajectory": 3.11, "from_a_head-on_collision_of_two_free_atoms": 24.89}}, "where_the_energy_is_at_the_end_eV": {"the_motion_of_all_that_left": 8.39, "the_motion_of_all_that_stayed": 5.33, "potential_energy": 8.72, "taken_up_by_friction": 2.55, "lost_by_the_total's_error": 0.01}, "some_steps": {"columns": ["fs", "the projectile's depth, Å", "its kinetic energy, eV", "its nearest atom, Å", "the slab's kinetic energy, eV", "the potential energy, eV"], "rows": [[1.3, -3.55, 25.03, "S 3.83", 0.0, -0.03], [9.8, -2.9, 24.91, "S 3.24", 0.0, 0.1], [18.5, -2.25, 24.02, "S 2.69", 0.02, 0.97], [27.4, -1.61, 20.53, "S 2.24", 0.33, 4.17], [37.6, -0.97, 12.89, "S 2.07", 2.28, 9.88], [54.3, -0.28, 4.25, "S 2.27", 4.66, 16.15], [95.0, 0.19, 0.08, "Mo 2.48", 4.78, 20.2], [167.2, -0.69, 3.92, "S 2.42", 6.27, 14.62], [186.0, -1.33, 6.81, "S 2.63", 6.19, 11.69], [201.9, -1.97, 7.92, "S 3.04", 7.97, 8.69], [231.7, -3.24, 8.4, "S 3.73", 9.08, 6.82], [272.4, null, null, null, 8.17, 7.3], [395.8, null, null, null, 5.62, 8.52]]}}, "the_hardest_collision": {"about": "The step with the greatest force on the projectile, before anything had left. Its potential energy counts from the slab at rest and the projectile far away, and is a single point in each method on r²SCAN's structures.", "fs": 37.6, "depth_Å": -0.97, "nearest_atom": "S", "distance_Å": 2.07, "r²SCAN_force_eV_per_Å": 14.9, "the_projectile's_kinetic_energy_eV": 12.89, "potential_energy_eV": {"r²SCAN": 9.88, "r²SCAN+rVV10": 9.67, "PBEsol": 8.84, "RPBE": 10.29, "HSE06": 9.67}, "the_methods'_spread": "1.45 eV, which is 6% of the impact's energy", "potential_energy_in_tests_eV": {"r²SCAN with a cutoff of 600 eV": 9.88}}, "starting_structure": {"about": "36 atoms at and beneath the first contact, relaxed in r²SCAN. All places are in Cartesian Å, with x and y from the aim, and z from the host's top. The line of flight crosses x = y = 0 at z = 2.00.", "cell": [[-19.039, 0.0, 0.0], [-9.52, -16.488, 0.0], [0.0, 0.0, 17.1]], "r²SCAN_gap_on_these_k-points_eV": 1.78, "atoms": ["S 0.26 -1.41 0.00", "S -1.33 1.34 0.00", "S 1.84 1.34 0.00", "S -2.92 -1.41 0.00", "S 3.43 -1.41 0.00", "S 0.26 4.08 0.00", "S -1.33 -4.16 0.00", "S 1.84 -4.16 0.00", "S -4.50 1.34 0.00", "S -2.92 4.08 0.00", "S 5.02 1.34 0.00", "S 3.43 4.08 0.00", "Mo -1.33 -0.50 -1.56", "Mo 1.84 -0.50 -1.56", "Mo 0.26 2.25 -1.56", "Mo 0.26 -3.25 -1.56", "Mo -2.92 2.25 -1.56", "Mo 3.43 2.25 -1.56", "Mo -2.92 -3.25 -1.56", "Mo -4.50 -0.50 -1.56", "Mo 3.43 -3.25 -1.56", "Mo 5.02 -0.50 -1.56", "Mo -1.33 5.00 -1.56", "Mo 1.84 5.00 -1.56", "S 0.26 -1.41 -3.11", "S -1.33 1.33 -3.11", "S 1.84 1.33 -3.11", "S -2.92 -1.41 -3.11", "S 3.43 -1.41 -3.11", "S 0.26 4.08 -3.11", "S -1.33 -4.16 -3.11", "S 1.84 -4.16 -3.11", "S -4.50 1.33 -3.11", "S -2.92 4.08 -3.11", "S 5.02 1.33 -3.11", "S 3.43 4.08 -3.11"]}, "run_times": ["r²SCAN relaxation in VASP (108 atoms): 1,553 s on 32 vCPUs (AMD EPYC).", "single points of a free atom or molecule in VASP, in several spin states (r²SCAN), 2 runs (1 atoms): 33 to 42 s each on 16 vCPUs (AMD EPYC, Intel Xeon).", "a leg of a r²SCAN trajectory in VASP, 3 runs (109 atoms): 1,931 to 7,406 s each on 32 vCPUs (AMD EPYC, Intel Xeon).", "single points in VASP (r²SCAN, r²SCAN+rVV10, PBEsol, RPBE), 2 runs (108 to 109 atoms): 1,070 to 1,410 s each on 32 vCPUs (AMD EPYC, Intel Xeon).", "single points of a free atom or molecule in VASP, in several spin states (r²SCAN, r²SCAN+rVV10, PBEsol, RPBE) (1 atoms): 46 s on 16 vCPUs (AMD EPYC).", "r²SCAN single point in VASP, with Bader's charges by critic2 (108 atoms): 309 s on 32 vCPUs (AMD EPYC).", "single points in VASP (r²SCAN, HSE06), 2 runs (108 to 109 atoms): 3,078 to 3,628 s each on 32 vCPUs (AMD EPYC).", "single points of a free atom or molecule in VASP, in several spin states (r²SCAN, HSE06) (1 atoms): 43 s on 16 vCPUs (AMD EPYC).", "single point in VASP (r²SCAN), 2 runs (108 to 109 atoms): 763 to 797 s each on 32 vCPUs (AMD EPYC)."]}